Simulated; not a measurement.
{"formula": "AuOF", "space_group": "R-3", "property": "phonon spectrum", "method": {"name": "harmonic phonons by finite displacements in r²SCAN", "program": "The DFT code for the forces and phonopy 4.13 for the interpolation, with our own scripts for the force constants and sums", "known_error": "In our tests of r²SCAN on insulators without moments, the highest optical frequency at Γ, without any longitudinal shift, was typically 1.3% from the measured one (91 crystals) and the entropy at 298 K 1.2% (62), with nine in ten within about 6 and 4%, but one soft polar mode was 30% too low."}, "notes": ["The force constants are from frozen waves at 4 distinct wavevectors, on a superlattice that is at least 12 Å across.", "The LO–TO splitting is from Born charges and ε∞ found by perturbation theory with r²SCAN.", "The optical frequencies at Γ are without the shift of the longitudinal modes.", "The sums over the modes are given whether or not the crystal survives to each temperature, and leave out anharmonicity and thermal expansion.", "An instability between the calculated wavevectors could be missed, as could a weak one to a uniform strain.", "The Debye temperature is that of a Debye spectrum with the same mean frequency, and can lie far from the usual one, which rests on the sound waves.", "The dispersion's lines are in the reciprocal axes of the conventional cell, and run from Γ up to the wave that doubles the primitive cell. A point with * is interpolated, which is least sure for the lowest branches, and can make a real mode imaginary. At ζ = 0 the longitudinal modes have their shift for that direction.", "Wavevectors q are in the reciprocal axes of the conventional cell. After ≡ comes the shortest equivalent one.", "The values leave out spin–orbit coupling.", "The remaining notes are on the crystal's structure and ground state.", "In our tests on compounds of Rh, Ir, Pd, Pt or Au with oxygen or a halogen, the gap in r²SCAN was typically 30 to 50% narrower than HSE06's, which may itself be too wide."], "structure": {"cell": {"a": 13.35, "c": 6.239}, "sites": [["Au", "18f", 0.0537, 0.4658, 0.1795], ["O", "18f", 0.0054, 0.5837, 0.1201], ["F", "18f", 0.0725, 0.2136, 0.7899]], "relaxed_in": "r²SCAN", "starting_structure": "a guess, made by putting other elements into another crystal's structure, and relaxing or resizing it with learned potentials"}, "values": {"has_imaginary_modes": false, "highest_frequency_cm-1": 683, "optical_frequencies_at_gamma_cm-1": [62, 62, 65, 69, 82, 82, 92, 98, 105, 105, 110, 110, 143, 150, 150, 154, 161, 161, 172, 172, 184, 184, 187, 202, 216, 238, 238, 423, 423, 440, 440, 447, 455, 558, 566, 566, 581, 581, 585, 586, 586, 597, 601, 602, 602, 652, 662, 664, 664, 677, 677], "highest_longitudinal_frequency_at_gamma_cm-1": 682, "frequencies_at_zone_boundary_cm-1": {"q = (0, 1/2, 1) ≡ (1/2, 1/2, 0)": [20, 28, 38, 59, 67, 68, 75, 80, 82, 83, 91, 98, 103, 108, 110, 144, 148, 152, 156, 159, 162, 170, 176, 181, 182, 191, 200, 227, 235, 238, 425, 427, 435, 443, 448, 450, 560, 563, 565, 581, 583, 584, 587, 591, 592, 600, 608, 609, 659, 662, 662, 674, 675, 683], "q = (1/2, 0, 1/2)": [24, 36, 44, 47, 57, 67, 72, 78, 82, 84, 101, 101, 108, 112, 112, 139, 145, 146, 157, 157, 165, 170, 172, 173, 188, 192, 199, 225, 230, 236, 420, 428, 438, 444, 445, 451, 560, 562, 565, 580, 583, 584, 590, 592, 594, 607, 613, 617, 658, 663, 669, 670, 673, 677], "q = (0, 0, 3/2) ≡ (0, 1, 1/2)": [25, 36, 36, 49, 49, 56, 58, 58, 75, 80, 104, 104, 115, 115, 127, 142, 143, 143, 155, 165, 165, 172, 172, 173, 180, 204, 204, 227, 227, 236, 419, 439, 439, 442, 442, 444, 560, 560, 568, 579, 581, 581, 595, 595, 596, 600, 612, 612, 660, 660, 662, 671, 681, 681]}, "dispersion_cm-1": {"(ζ, 0, 0)": {"ζ = 0": [0, 0, 0, 62, 62, 65, 69, 82, 83, 92, 98, 105, 105, 110, 110, 143, 150, 152, 154, 161, 161, 172, 172, 184, 186, 187, 202, 216, 238, 238, 423, 424, 440, 440, 447, 455, 558, 566, 566, 581, 583, 585, 586, 586, 597, 601, 602, 615, 652, 662, 664, 677, 677, 682], "ζ = 3/4*": [27, 34, 42, 51, 63, 68, 72, 77, 83, 84, 95, 98, 103, 109, 111, 145, 147, 150, 157, 161, 162, 169, 176, 181, 182, 192, 199, 228, 235, 238, 425, 428, 434, 445, 446, 450, 560, 563, 566, 582, 582, 584, 589, 589, 593, 601, 606, 610, 659, 662, 665, 672, 678, 679], "ζ = 3/2": [20, 28, 38, 59, 67, 68, 75, 80, 82, 83, 91, 98, 103, 108, 110, 144, 148, 152, 156, 159, 162, 170, 176, 181, 182, 191, 200, 227, 235, 238, 425, 427, 435, 443, 448, 450, 560, 563, 565, 581, 583, 584, 587, 591, 592, 600, 608, 609, 659, 662, 662, 674, 675, 683]}, "(ζ, ζ, 0)": {"ζ = 0": [0, 0, 0, 62, 62, 65, 69, 82, 83, 92, 98, 105, 105, 110, 110, 143, 150, 152, 154, 161, 161, 172, 172, 184, 186, 187, 202, 216, 238, 238, 423, 424, 440, 440, 447, 455, 558, 566, 566, 581, 583, 585, 586, 586, 597, 601, 602, 615, 652, 662, 664, 677, 677, 682], "ζ = 1/3*": [15, 27, 44, 51, 59, 66, 76, 82, 86, 89, 91, 98, 105, 108, 111, 144, 149, 151, 154, 161, 163, 170, 174, 182, 184, 190, 201, 224, 237, 238, 425, 426, 437, 443, 447, 452, 560, 563, 565, 581, 583, 585, 587, 589, 594, 601, 605, 612, 656, 661, 665, 674, 676, 682], "ζ = 1/2": [20, 28, 38, 59, 67, 68, 75, 80, 82, 83, 91, 98, 103, 108, 110, 144, 148, 152, 156, 159, 162, 170, 176, 181, 182, 191, 200, 227, 235, 238, 425, 427, 435, 443, 448, 450, 560, 563, 565, 581, 583, 584, 587, 591, 592, 600, 608, 609, 659, 662, 662, 674, 675, 683]}, "(0, 0, ζ)": {"ζ = 0": [0, 0, 0, 62, 62, 65, 70, 82, 82, 92, 101, 105, 105, 110, 110, 143, 150, 150, 155, 161, 161, 172, 172, 184, 184, 187, 203, 216, 238, 238, 423, 423, 440, 440, 447, 457, 558, 566, 566, 581, 581, 586, 586, 589, 597, 602, 602, 622, 662, 664, 664, 672, 677, 677], "ζ = 3/4*": [29, 29, 60, 60, 63, 68, 74, 77, 77, 81, 99, 102, 102, 107, 107, 144, 144, 146, 159, 163, 163, 171, 173, 173, 190, 191, 191, 231, 233, 233, 426, 426, 434, 445, 445, 451, 562, 562, 563, 582, 582, 583, 590, 590, 592, 607, 612, 612, 660, 664, 664, 669, 676, 676], "ζ = 3/2": [25, 36, 36, 49, 49, 56, 58, 58, 75, 80, 104, 104, 115, 115, 127, 142, 143, 143, 155, 165, 165, 172, 172, 173, 180, 204, 204, 227, 227, 236, 419, 439, 439, 442, 442, 444, 560, 560, 568, 579, 581, 581, 595, 595, 596, 600, 612, 612, 660, 660, 662, 671, 681, 681]}}, "density_of_states": {"bin_width_cm-1": 40, "percent_of_modes": [4, 11, 13, 8, 13, 6, 0, 0, 0, 0, 5, 6, 0, 1, 15, 6, 10, 1]}, "mean_frequency_cm-1": 324, "mean_frequency_by_element_cm-1": {"Au": 154, "O": 537, "F": 282}, "debye_temperature_of_the_mean_frequency_K": 622, "widest_gap_cm-1": 180, "branch_groups": [{"branches": 15, "range_cm-1": [0, 127], "kinetic_energy_percent": {"Au": 67, "F": 28}}, {"branches": 12, "range_cm-1": [139, 204], "kinetic_energy_percent": {"F": 59, "Au": 39}}, {"branches": 3, "range_cm-1": [216, 239], "kinetic_energy_percent": {"Au": 59, "F": 37}}, {"branches": 6, "range_cm-1": [419, 457], "kinetic_energy_percent": {"O": 90}}, {"branches": 3, "range_cm-1": [558, 568], "kinetic_energy_percent": {"O": 91}}, {"branches": 9, "range_cm-1": [578, 622], "kinetic_energy_percent": {"F": 56, "O": 36}}, {"branches": 6, "range_cm-1": [652, 683], "kinetic_energy_percent": {"O": 92}}], "zero_point_energy_meV_per_atom": 60.3, "vibrational_free_energy_meV_per_atom": {"50 K": 60, "100 K": 56, "200 K": 41, "298 K": 18, "600 K": -89, "1000 K": -286}, "vibrational_entropy_J_per_K_mol_atoms": {"50 K": 3.9, "100 K": 9.7, "200 K": 18.8, "298 K": 25.9, "600 K": 41.0, "1000 K": 53.2}, "isochoric_heat_capacity_J_per_K_mol_atoms": {"50 K": 5.9, "100 K": 10.6, "200 K": 16.1, "298 K": 19.5, "600 K": 23.2, "1000 K": 24.3}, "isochoric_specific_heat_at_298_K_J_per_g_K": 0.252, "mean_on_site_force_constant_N_per_m": {"Au": 510, "O": 291, "F": 137}, "rms_displacement_along_one_axis_at_298_K_Å": {"Au": 0.107, "O": 0.115, "F": 0.174}, "rms_displacement_along_one_axis_at_0_K_Å": {"Au": 0.033, "O": 0.052, "F": 0.076}, "rms_displacement_by_axis_at_298_K_Å": {"Au": {"c": 0.108, "perpendicular to c": 0.106}, "O": {"c": 0.117, "perpendicular to c": 0.114}, "F": {"c": 0.139, "perpendicular to c": 0.19}}}, "ground_state": {"method": "r²SCAN", "program": "dft", "energy_above_hull_meV_per_atom": 0, "magnetic_order": "none"}, "notes_on_the_results": {"notes": ["The zone's boundary is listed only where a wave doubles the cell. The softest mode there has 85% of its kinetic energy on Au."]}, "run_times": {"this_property": ["r²SCAN single point (18 atoms, 128 k-points): 28 s on 4 vCPUs (AMD EPYC).", "r²SCAN single point, 81 runs: from 18 s (18 atoms, 128 k-points) to 68 s (36 atoms, 64 k-points) on 16 vCPUs (AMD EPYC), summing to 60 min.", "r²SCAN DFPT permittivity and Born charges with their ground state (18 atoms, 54 k-points, further k-points of its own for the field's response): 25 s on 16 vCPUs (AMD EPYC).", "phonopy, phonon spectrum and thermal properties from given force constants (18 atoms): 17 s on 4 vCPUs (Intel Xeon).", "phonopy, phonon density of states from given force constants (18 atoms): 8 s on 4 vCPUs (Intel Xeon).", "phonopy, phonon dispersion from given force constants (18 atoms): 1 s on 4 vCPUs (Intel Xeon).", "Together these used 16 vCPU-hours."]}}